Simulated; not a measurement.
{"formula": "Rb2CdP2S6", "space_group": "P2_1/c", "property": "effective masses", "method": {"name": "r²SCAN+rVV10 without spin–orbit coupling or phonons, as the bare bands' conductivity masses, averaged over each edge's carriers at 300 K", "program": "The DFT code and BoltzTraP2 26.3.1", "known_error": "In our tests against HSE06 with spin–orbit coupling, r²SCAN's mean masses were 8% off for the electrons of 12 semiconductors and 13% off for the holes of nine, which were mostly too light."}, "notes": ["A carrier's mass is the harmonic mean over directions.", "The distance to the next band is the least at one k-point, among the states within 0.1 eV of the edge.", "Coordinates of k are in the reciprocal axes of the conventional cell.", "The remaining notes are on the crystal's structure and ground state.", "The gap in r²SCAN+rVV10 is typically 20 to 30% too narrow, by our tests."], "structure": {"cell": {"a": 6.314, "b": 12.21, "c": 9.057, "beta": 124.93}, "sites": [["Rb", "4e", 0.2883, 0.1757, 0.519], ["Cd", "2a", 0, 0, 0], ["P", "4e", 0.3463, 0.5414, 0.3707], ["S", "4e", 0.054, 0.0687, 0.7385], ["S", "4e", 0.2335, 0.6733, 0.4456], ["S", "4e", 0.4777, 0.0769, 0.2523]], "relaxed_in": "r²SCAN+rVV10", "starting_structure": "a guess, made by putting other elements into another crystal's structure, and relaxing or resizing it with learned potentials"}, "values": {"electron_mass_mₑ": 0.88, "electron_masses_by_direction_mₑ": {"at 9° from a": 0.66, "along b": 0.85, "at 9° from the normal to the ab plane": 1.4}, "electron_density_of_states_mass_mₑ": 1.4, "effective_density_of_conduction_states_at_300_K_per_cm3": 4.1e+19, "conduction_bottom_at": "near k = (0.41, 0, −0.27)", "distance_to_the_next_conduction_band_eV": 0.02, "hole_mass_mₑ": 2.4, "hole_masses_by_direction_mₑ": {"at 11° from a": 1.6, "along b": 2.2, "at 11° from the normal to the ab plane": 5.3}, "hole_density_of_states_mass_mₑ": 4.0, "effective_density_of_valence_states_at_300_K_per_cm3": 2e+20, "valence_top_at": "near k = (0.36, 0.06, −0.64)", "distance_to_the_next_valence_band_eV": 0.0}, "ground_state": {"method": "r²SCAN+rVV10", "program": "dft", "energy_above_hull_meV_per_atom": 0, "magnetic_order": "none"}, "run_times": {"this_property": ["r²SCAN+rVV10 single point with band energies, 6 runs (22 atoms, 18 k-points): from 18 s (bands at 38 k-points) to 28 s (bands at 320 k-points) on 16 vCPUs, summing to 2.2 min.", "r²SCAN+rVV10 single point with band energies (22 atoms, 18 k-points, bands at 2 k-points): 13 s on 4 vCPUs (Intel Xeon).", "BoltzTraP2, band interpolation and Boltzmann transport (22 atoms, 11 bands, 777 irreducible k-points): 21 s on 4 vCPUs (AMD EPYC).", "Together these used 37 vCPU-minutes."]}}